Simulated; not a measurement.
{"material": "Pm-3m ErMg(100) on P-3m1 La₂O₃(01-11)", "family": "metals on semiconductors and insulators", "design": {"substrate": "La2O3", "film": "ErMg", "fit": 1}, "method": "One abrupt interface between two stoichiometric slabs in vacuum, at 0 K, with the film strained to the substrate. Indices are on the axes of each space group's standard setting. Each crystal was relaxed beforehand in r²SCAN+rVV10 in VASP. The learned potential PET-MAD ranked its faces and endings, and with D3 chose the arrangement, and but for magnetic metals and some other magnets set the film's thinning and inner displacements and each slab's far face, which DFT holds as they are. r²SCAN+rVV10 in our DFT code (PAW, 480 eV, dipole correction) relaxed up to 6 Å on each side of the interface, and the same atoms of each slab alone, for up to three pairs of endings. The values are those of the pair with the highest work of separation less the cost of its two cuts, which is the potential's less what the bare slabs gain in DFT. Band edges are those of the unstrained bulk crystals in HSE06, plus any spin–orbit shift from r²SCAN in VASP, lined up by the atoms' potentials in each slab's middle, and followed to the interface along any field there.", "check_against_measurements": {"summary": "The barriers were compared with published measurements on 249 pairs, whatever face was measured and with a pair's two barriers related by its measured gap, and were 0.45 eV off for electrons and 0.53 for holes (root mean square), with the largest misses on wide gaps. Their differences between two substrates under one metal beat predicting none, though for electrons only narrowly without the gaps of over 5 eV, but those between two metals on one substrate didn't: they were 0.44 eV off against 0.38, though 70% of those measured at 0.2 eV or more had the right sign. The works were compared with those of 62 pairs, mostly from liquid drops on ceramics or glass and then raised by 28% (the median by which the solid metals' calculated surface energies exceed their liquids' measured surface tensions), and were 0.76 J/m² too high on average, most of all on nitrides, SiC and diamond, and their differences were worse than predicting none (1.04 against 0.54 J/m²). The dipole is unchecked. Where two metals' barriers were calculated to differ by 0.65 eV or more, the measured difference was typically a third of that, so a ranking of metals is the calculation's, and may not hold in real contacts. The 25 electron barriers that were calculated at 0.6 eV or less, with 1.5 eV or more for holes, were 0.5 eV too low on average. About a fifth of the library was added after this comparison: most of its magnets, ordered alloys and semimetals, every crystal of over 24 atoms, and those with Pr, Nd or a noble gas. Eleven electron barriers with those metals, seven of them Cr's, were then 0.77 eV off, or 0.43 without Cr on BN, which was 2.2 eV too low. Three more were stopped unfinished.", "properties": {"electron barrier": {"bar": "missed, with an error in a change of substrate of 0.63 eV, against a bar of 0.40 and 1.31 for predicting no change", "least_change_taken_as_resolved": "0.65 eV"}, "hole barrier": {"bar": "missed, with an error in a change of substrate of 0.80 eV, against a bar of 0.40 and 1.71 for predicting no change", "least_change_taken_as_resolved": "0.8 eV"}}, "failed": {"a barrier's change between two metals on one substrate": "an error of 0.44 eV, against a bar of 0.40 and 0.38 for predicting no change", "work of separation": "an error in a change of 1.04 J/m², against a bar of 0.45 and 0.54 for predicting no change"}}, "known_limit": "Against measurements of liquid metals on crystals with a gap, this method's works of separation did worse than predicting no change. They are those of ideal, clean faces, and can be many times the measured ones, above all on diamond, SiC and nitrides. Where our DFT code holds a lanthanide's 4f shell in the core, it uses pslibrary's PAW files with an added f projector. That projector was set by agreement with VASP, so a repeat in VASP isn't wholly independent.", "warnings": ["The 4f electrons of Er are held in the core, as for a trivalent atom, by pslibrary's PAW files with an added f projector that was set by agreement with VASP.", "Nothing tests how far the two crystals would react in time, or whether this interface could be grown. Other faces, endings or oxygen contents can give very different values."], "caution": "Some of these results are doubtful; see the notes after them.", "substrate": {"formula": "La2O3", "space_group": "P-3m1", "lattice_lengths_A": [3.924, 3.924, 6.077], "face": "(01-11)", "cells_in_the_ending": 1, "outer_planes_before_relaxing": "O, LaO at 0.8 Å, La at 1.2 Å, O at 1.9 Å", "on_the_relaxed_bare_face": "each element's outermost atom lies at a depth of 0.0 Å for O and 0.6 Å for La", "hse06_gap_eV": 5.27, "r2scan_rvv10_gap_without_spin_orbit_coupling_eV": 4.18, "spin_orbit_coupling_included": true, "bare_ionisation_energy_eV": 5.93, "bare_electron_affinity_eV": 0.65}, "film": {"formula": "ErMg", "space_group": "Pm-3m", "lattice_lengths_A": [3.749, 3.749, 3.749], "face": "(100)", "cells_in_the_ending": 1, "outer_planes_before_relaxing": "Er, Mg at 1.9 Å", "on_the_relaxed_bare_face": "each element's outermost atom lies at a depth of 0.0 Å for Er and 1.8 Å for Mg", "note": "The lattice lengths are the unstrained crystal's, and the bare levels the strained film's.", "bare_work_function_eV": 3.08}, "fit": "6 cells of ErMg(100) on 3 of La₂O₃(01-11), with [001] along [1-213], in 82.0 Å² and 153 atoms; the film is strained by +1.5% and −4.2% in the plane and +2.1% along its normal", "values": {"electron_barrier_eV": 0.81, "hole_barrier_eV": 4.46, "work_of_separation_J_per_m2": 1.65, "shortest_distance_across_A": 2.11, "interface_dipole_eV": 1.62}, "standard_errors": {}, "definitions": {"electron_barrier_eV": "The substrate's conduction edge less the Fermi level.", "hole_barrier_eV": "The Fermi level less the substrate's valence edge.", "work_of_separation_J_per_m2": "The energy to part the interface into two relaxed slabs, with the film still strained.", "shortest_distance_across_A": "The shortest distance between an atom of the substrate and one of the film.", "interface_dipole_eV": "How far joining raises the film's levels against the substrate's, from where a common vacuum level puts them."}, "search": ["the learned potential PET-MAD, with D3's dispersion, relaxed 32 placings of 2 pairs of endings, and has a work of separation of 1.66 J/m² for this one", "La₂O₃ ends, before relaxing and in one cell of its face, in O, LaO at 0.8 Å, La at 1.2 Å, O at 1.9 Å", "ErMg ends, before relaxing and in one cell of its face, in Er, Mg at 1.9 Å", "the potential has no spin, and was given Y in place of Er"], "other_endings": ["in the same DFT with ErMg ending in Mg, Er at 1.9 Å, which ranks 0.67 J/m² behind: electron barrier 1.17 eV, hole barrier 4.10 eV, dipole +1.71 eV and work of separation 1.01 J/m², with a bare work function of 3.53 eV for ErMg and Mg–O nearest across (its joined cell's furthest atom, of Mg, moved 1.23 Å; less sure, for a rearranged joined cell)"], "bonding": "shortest distance across 2.11 Å (Er–O, the film's atom first); contacts within 1.17 times their covalent radii and 0.7 Å of both atoms' shortest: Er–O 7.3 per nm² at 2.11–2.23 Å", "structure": {"cell_A": [[-1.962, 6.963, 0.0], [-11.772, 0.0, 0.0], [0.0, 0.0, 50.4]], "symbols": "O La O La O O La O La O O La O La O O La O La O O La O La O O La O La O O La O La O O La O La O O La O La O O La O La O O La O La O O La O La O O La O La O O La O La O O La O La O O La O La O O La O La O O La O La O O La O La O O La O La O O La O La O Mg Er Mg Er Mg Er Mg Er Mg Er Mg Er Mg Er Mg Er Mg Er Mg Er Mg Er Mg Er Mg Er Mg Er Mg Er Mg Er Mg Er Mg Er Mg Er Mg Er Mg Er Mg Er Mg Er Mg Er", "substrate_atoms": 105, "positions_from_the_learned_potential_A": [[-5.89, 5.97, 7.48], [-3.93, 4.84, 8.07], [-5.88, 2.83, 8.49], [-3.93, 1.05, 8.62], [-7.85, 6.9, 9.27], [-3.92, 4.35, 10.34], [-5.89, 3.18, 10.96], [-3.93, 1.31, 11.17], [-3.92, 6.43, 11.55], [-5.88, 5.31, 12.19], [-5.89, 2.65, 13.29], [-3.92, 1.53, 13.96], [-3.92, 6.63, 14.22], [-5.89, 4.78, 14.48], [-3.92, 3.65, 15.15], [-3.92, 0.99, 16.25], [-3.92, 6.83, 16.92], [-5.89, 4.98, 17.18], [-3.92, 3.12, 17.44], [-5.89, 1.99, 18.11], [-3.92, 6.3, 19.22], [-5.89, 5.17, 19.89], [-3.92, 3.32, 20.15], [-5.89, 1.46, 20.41], [-3.92, 0.34, 21.08], [-5.89, 4.68, 22.25], [-3.92, 3.52, 22.82], [-5.89, 1.66, 23.18], [-5.87, 6.79, 23.33], [-3.91, 5.67, 24.1], [-3.91, 2.94, 25.15], [-5.89, 1.82, 25.75], [-7.97, 0.19, 26.41], [-3.88, 5.04, 26.33], [-5.82, 3.87, 27.11], [-1.96, 5.97, 7.48], [-11.78, 4.84, 8.07], [-1.96, 2.83, 8.49], [-11.77, 1.05, 8.62], [-3.92, 6.9, 9.27], [-11.77, 4.35, 10.34], [-1.96, 3.18, 10.96], [-11.77, 1.31, 11.17], [-11.77, 6.43, 11.55], [-1.96, 5.31, 12.19], [-1.96, 2.65, 13.29], [-11.77, 1.53, 13.96], [-11.77, 6.63, 14.22], [-1.96, 4.78, 14.48], [-11.77, 3.65, 15.15], [-11.77, 0.99, 16.25], [-11.77, 6.83, 16.92], [-1.96, 4.98, 17.18], [-11.77, 3.12, 17.44], [-1.96, 1.99, 18.11], [-11.77, 6.3, 19.22], [-1.96, 5.17, 19.89], [-11.77, 3.32, 20.15], [-1.96, 1.46, 20.41], [-11.77, 0.34, 21.08], [-1.96, 4.67, 22.24], [-11.77, 3.54, 22.82], [-1.96, 1.64, 23.19], [-1.97, 6.8, 23.32], [-11.78, 5.7, 24.09], [-11.79, 3.01, 25.16], [-1.95, 1.84, 25.78], [-5.88, 6.89, 26.33], [-11.78, 5.15, 26.33], [-1.92, 3.91, 27.05], [-9.81, 5.97, 7.48], [-7.85, 4.84, 8.07], [-9.81, 2.83, 8.49], [-7.85, 1.05, 8.62], [-11.77, 6.9, 9.27], [-7.85, 4.35, 10.34], [-9.81, 3.18, 10.96], [-7.85, 1.31, 11.17], [-7.85, 6.43, 11.55], [-9.81, 5.31, 12.19], [-9.81, 2.65, 13.29], [-7.85, 1.53, 13.96], [-7.85, 6.63, 14.22], [-9.81, 4.78, 14.48], [-7.85, 3.65, 15.15], [-7.85, 0.99, 16.25], [-7.85, 6.83, 16.92], [-9.81, 4.98, 17.18], [-7.85, 3.12, 17.44], [-9.81, 1.99, 18.11], [-7.85, 6.3, 19.22], [-9.81, 5.17, 19.89], [-7.85, 3.32, 20.15], [-9.81, 1.46, 20.41], [-7.85, 0.34, 21.08], [-9.81, 4.69, 22.24], [-7.85, 3.54, 22.82], [-9.81, 1.69, 23.2], [-9.82, 6.81, 23.32], [-7.86, 5.71, 24.13], [-7.82, 3.0, 25.16], [-9.83, 1.93, 25.78], [-11.78, 0.07, 26.41], [-7.77, 5.07, 26.34], [-9.79, 4.01, 27.01], [-2.77, 1.16, 42.92], [-2.44, 6.96, 40.9], [-2.77, 1.16, 38.92], [-0.48, 0.0, 36.97], [-2.77, 1.16, 35.06], [-2.41, 6.94, 33.16], [-2.66, 1.16, 31.18], [-0.11, 0.3, 28.63], [-3.75, 4.64, 42.92], [-1.46, 3.48, 40.9], [-3.75, 4.64, 38.92], [-1.46, 3.48, 36.97], [-3.75, 4.64, 35.06], [-1.51, 3.55, 33.06], [-3.83, 5.1, 30.85], [-1.77, 3.42, 29.14], [-7.35, 3.48, 42.92], [-5.06, 2.32, 40.9], [-7.34, 3.48, 38.92], [-5.06, 2.32, 36.97], [-7.35, 3.48, 35.06], [-5.02, 2.35, 32.98], [-7.45, 3.59, 31.32], [-5.52, 3.05, 29.1], [-8.33, 6.96, 42.92], [-6.04, 5.8, 40.9], [-8.33, 6.96, 38.92], [-6.04, 5.8, 36.97], [-6.37, 0.0, 35.06], [-6.0, 5.81, 33.17], [-8.13, 6.75, 30.99], [-3.91, 0.02, 28.54], [-10.94, 2.32, 42.92], [-8.66, 1.16, 40.9], [-10.94, 2.32, 38.92], [-8.65, 1.16, 36.97], [-10.94, 2.32, 35.06], [-8.61, 1.11, 33.0], [-11.07, 2.14, 31.2], [-8.03, 0.56, 28.6], [-11.92, 5.8, 42.92], [-9.64, 4.64, 40.9], [-11.92, 5.8, 38.92], [-9.64, 4.64, 36.97], [-11.92, 5.8, 35.06], [-9.74, 4.63, 33.12], [-11.89, 5.77, 30.84], [-9.71, 3.9, 29.15]], "relaxed_positions_A": [[-5.89, 5.97, 7.48], [-3.93, 4.84, 8.07], [-5.88, 2.83, 8.49], [-3.93, 1.05, 8.62], [-7.85, 6.9, 9.27], [-3.92, 4.35, 10.34], [-5.89, 3.18, 10.96], [-3.93, 1.31, 11.17], [-3.92, 6.43, 11.55], [-5.88, 5.31, 12.19], [-5.89, 2.65, 13.29], [-3.92, 1.53, 13.96], [-3.92, 6.63, 14.22], [-5.89, 4.78, 14.48], [-3.92, 3.65, 15.15], [-3.92, 0.99, 16.25], [-3.92, 6.83, 16.92], [-5.89, 4.98, 17.18], [-3.92, 3.12, 17.44], [-5.89, 1.99, 18.11], [-3.92, 6.3, 19.22], [-5.89, 5.17, 19.89], [-3.92, 3.32, 20.15], [-5.89, 1.46, 20.41], [-3.92, 0.34, 21.08], [-5.9, 4.69, 22.22], [-3.93, 3.52, 22.85], [-5.91, 1.65, 23.02], [-5.88, 6.82, 23.38], [-3.91, 5.67, 24.1], [-3.93, 2.82, 25.07], [-5.88, 1.74, 25.95], [-8.09, 0.19, 26.52], [-3.86, 4.94, 26.34], [-5.78, 3.87, 27.15], [-1.96, 5.97, 7.48], [-11.78, 4.84, 8.07], [-1.96, 2.83, 8.49], [-11.77, 1.05, 8.62], [-3.92, 6.9, 9.27], [-11.77, 4.35, 10.34], [-1.96, 3.18, 10.96], [-11.77, 1.31, 11.17], [-11.77, 6.43, 11.55], [-1.96, 5.31, 12.19], [-1.96, 2.65, 13.29], [-11.77, 1.53, 13.96], [-11.77, 6.63, 14.22], [-1.96, 4.78, 14.48], [-11.77, 3.65, 15.15], [-11.77, 0.99, 16.25], [-11.77, 6.83, 16.92], [-1.96, 4.98, 17.18], [-11.77, 3.12, 17.44], [-1.96, 1.99, 18.11], [-11.77, 6.3, 19.22], [-1.96, 5.17, 19.89], [-11.77, 3.32, 20.15], [-1.96, 1.46, 20.41], [-11.77, 0.34, 21.08], [-1.97, 4.67, 22.2], [-11.78, 3.55, 22.87], [-1.95, 1.62, 23.02], [-1.98, 6.83, 23.35], [-11.78, 5.72, 24.06], [-11.8, 2.92, 25.11], [-1.97, 1.78, 25.96], [-5.85, 6.82, 26.32], [-11.79, 5.14, 26.33], [-1.88, 3.9, 27.08], [-9.81, 5.97, 7.48], [-7.85, 4.84, 8.07], [-9.81, 2.83, 8.49], [-7.85, 1.05, 8.62], [-11.77, 6.9, 9.27], [-7.85, 4.35, 10.34], [-9.81, 3.18, 10.96], [-7.85, 1.31, 11.17], [-7.85, 6.43, 11.55], [-9.81, 5.31, 12.19], [-9.81, 2.65, 13.29], [-7.85, 1.53, 13.96], [-7.85, 6.63, 14.22], [-9.81, 4.78, 14.48], [-7.85, 3.65, 15.15], [-7.85, 0.99, 16.25], [-7.85, 6.83, 16.92], [-9.81, 4.98, 17.18], [-7.85, 3.12, 17.44], [-9.81, 1.99, 18.11], [-7.85, 6.3, 19.22], [-9.81, 5.17, 19.89], [-7.85, 3.32, 20.15], [-9.81, 1.46, 20.41], [-7.85, 0.34, 21.08], [-9.8, 4.69, 22.21], [-7.85, 3.55, 22.9], [-9.79, 1.69, 23.06], [-9.81, 6.85, 23.35], [-7.87, 5.74, 24.2], [-7.8, 2.93, 25.16], [-9.84, 1.93, 25.94], [-11.74, -0.01, 26.43], [-7.72, 4.98, 26.44], [-9.82, 4.08, 27.03], [-2.74, 1.08, 42.71], [-2.41, 6.88, 40.68], [-2.74, 1.08, 38.71], [-0.45, -0.08, 36.76], [-2.74, 1.08, 34.85], [-2.38, 6.86, 33.06], [-2.61, 1.06, 31.18], [-0.13, 0.19, 28.64], [-3.72, 4.56, 42.71], [-1.43, 3.4, 40.68], [-3.72, 4.56, 38.71], [-1.43, 3.4, 36.76], [-3.72, 4.56, 34.85], [-1.47, 3.48, 32.92], [-3.78, 5.04, 30.84], [-1.76, 3.32, 29.13], [-7.32, 3.4, 42.71], [-5.03, 2.24, 40.68], [-7.32, 3.4, 38.71], [-5.03, 2.24, 36.76], [-7.32, 3.4, 34.85], [-4.99, 2.27, 32.85], [-7.46, 3.47, 31.18], [-5.41, 2.97, 29.09], [-8.3, 6.88, 42.71], [-6.01, 5.72, 40.68], [-8.3, 6.88, 38.71], [-6.01, 5.72, 36.76], [-6.34, -0.08, 34.85], [-5.99, 5.72, 33.05], [-8.08, 6.67, 30.88], [-3.8, 0.06, 28.5], [-10.91, 2.24, 42.71], [-8.63, 1.08, 40.68], [-10.91, 2.24, 38.71], [-8.62, 1.08, 36.76], [-10.91, 2.24, 34.85], [-8.57, 1.03, 32.87], [-11.03, 2.03, 31.15], [-8.12, 0.59, 28.68], [-11.89, 5.72, 42.71], [-9.61, 4.56, 40.68], [-11.89, 5.72, 38.71], [-9.61, 4.56, 36.76], [-11.9, 5.72, 34.85], [-9.71, 4.56, 32.97], [-11.93, 5.73, 30.83], [-9.79, 3.88, 29.14]], "largest_force_eV_per_A": 0.07}, "notes_on_the_results": {"warnings": ["The joined cell has rearranged, moving an atom of Er in ErMg by 1.4 Å, and another search could end elsewhere."]}, "run_times": ["structure search with the learned potential PET-MAD and D3 (153 atoms): 303 s on 16 vCPUs (AMD EPYC).", "r²SCAN+rVV10 potentials and edges of a bulk crystal in our DFT code (5 atoms): 6 s on 16 vCPUs (AMD EPYC).", "HSE06 band edges of a bulk crystal in our DFT code (5 atoms): 7 s on 16 vCPUs (AMD EPYC).", "r²SCAN+rVV10 relaxation of a slab in our DFT code, 5 runs (48 to 153 atoms): 59 to 916 s each on 16 vCPUs (Intel Xeon).", "r²SCAN+rVV10 single point of a slab in our DFT code, 2 runs (153 atoms): 581 to 609 s each on 60 vCPUs (Intel Xeon).", "r²SCAN+rVV10 single point of a slab in our DFT code, 3 runs (48 to 105 atoms): 55 to 291 s each on 16 vCPUs (AMD EPYC, Intel Xeon)."]}